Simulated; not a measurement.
{"material": "F-43m GaP(110) on P-1 HfZrO₄(001) [baddeleyite (001)]", "family": "junctions of semiconductors and insulators", "design": {"substrate": "HfZrO4", "film": "GaP", "fit": 1}, "method": "One abrupt interface between two stoichiometric slabs in vacuum, at 0 K, with the film strained to the substrate. Indices are on the axes of each space group's standard setting. Each crystal was relaxed beforehand in r²SCAN+rVV10 in VASP. The learned potential PET-MAD ranked its faces and endings, and with D3 chose the arrangement, and but for magnetic metals and some other magnets set the film's thinning and inner displacements and each slab's far face, which DFT holds as they are. r²SCAN+rVV10 in our DFT code (PAW, 480 eV, dipole correction) relaxed up to 6 Å on each side of the interface, and the same atoms of each slab alone, for up to three pairs of endings. The values are those of the pair with the highest work of separation less the cost of its two cuts, which is the potential's less what the bare slabs gain in DFT. Band edges are those of the unstrained bulk crystals in HSE06, plus any spin–orbit shift from r²SCAN in VASP, lined up by the atoms' potentials in each slab's middle, and followed to the interface along any field there.", "check_against_measurements": {"summary": "The valence offsets were compared with published measurements on 103 pairs, whatever face was measured, and the conduction offsets on 40, many of them derived from measured gaps. They were 0.91 and 0.93 eV off (root mean square). Half of the valence offsets were within 0.38 eV, but 19 missed by over 1 eV, and the worst by 3.9 eV. Sorted afterwards, those with a face that is said to be made neutral by a partly filled plane, or with a warning of a field, did no better than predicting no change, and those with a gap of over 6 eV were about 1.2 eV off. The work and the dipole are unchecked. About a fifth of the library was added after this comparison: most of its magnets, ordered alloys and semimetals, every crystal of over 24 atoms, and those with Pr, Nd or a noble gas.", "properties": {"valence offset": {"bar": "missed, with a mean error in a change of 0.92 eV, against a bar of 0.35 and 1.76 for predicting no change", "least_change_taken_as_resolved": "0.95 eV"}, "conduction offset": {"bar": "missed, with a mean error in a change of 0.70 eV, against a bar of 0.35 and 1.42 for predicting no change", "least_change_taken_as_resolved": "0.95 eV"}}}, "known_limit": "Our DFT code often warns that a k-mesh, which is shifted off Γ, lacks the crystal's symmetry. For 107 bulk crystals with that warning, the HSE06 gaps were within 0.1 eV of VASP's. Its effect on the slabs is untested.", "warnings": ["HfZrO₄ is a small ordered cell, which stands for a crystal whose mixed atoms are usually disordered. Its gap and band edges may differ from a random one's by a few tenths of an eV.", "Nothing tests how far the two crystals would react in time, or whether this interface could be grown. Other faces, endings or oxygen contents can give very different values."], "caution": "Some of these results are doubtful; see the notes after them.", "substrate": {"formula": "HfZrO4", "space_group": "P-1", "lattice_lengths_A": [5.118, 5.194, 5.295], "face": "(001)", "cells_in_the_ending": 1, "outer_planes_before_relaxing": "O, ZrO at 0.8 Å, HfO at 1.6 Å, O₂ at 2.5 Å (the cut goes through a plane of O₂, and leaves it partly filled, with O)", "on_the_relaxed_bare_face": "each element's outermost atom lies at a depth of 0.0 Å for O, 0.9 Å for Zr and 1.2 Å for Hf", "hse06_gap_eV": 5.37, "r2scan_rvv10_gap_without_spin_orbit_coupling_eV": 4.29, "spin_orbit_coupling_included": true, "bare_ionisation_energy_eV": 8.3, "bare_electron_affinity_eV": 2.93}, "film": {"formula": "GaP", "space_group": "F-43m", "lattice_lengths_A": [5.434, 5.434, 5.434], "face": "(110)", "cells_in_the_ending": 1, "outer_planes_before_relaxing": "GaP, GaP at 1.9 Å", "on_the_relaxed_bare_face": "each element's outermost atom lies at a depth of 0.0 Å for P and 0.6 Å for Ga", "note": "The lattice lengths are the unstrained crystal's, and the bare levels the strained film's.", "hse06_gap_eV": 2.21, "r2scan_rvv10_gap_without_spin_orbit_coupling_eV": 1.79, "spin_orbit_coupling_included": true, "bare_ionisation_energy_eV": 5.68, "bare_electron_affinity_eV": 3.46}, "fit": "4 cells of GaP(110) on 3 of HfZrO₄(001), with [001] along [010], in 79.7 Å² and 224 atoms; the film is strained by −0.1% and −4.4% in the plane and +1.9% along its normal", "values": {"valence_offset_eV": 2.41, "conduction_offset_eV": -0.75, "work_of_separation_J_per_m2": 0.89, "shortest_distance_across_A": 1.89, "interface_dipole_eV": -0.21, "alignment": "straddling (type I), with the lower conduction edge in GaP and the higher valence edge in GaP"}, "standard_errors": {}, "definitions": {"valence_offset_eV": "The film's valence edge less the substrate's.", "conduction_offset_eV": "The film's conduction edge less the substrate's.", "work_of_separation_J_per_m2": "The energy to part the interface into two relaxed slabs, with the film still strained.", "shortest_distance_across_A": "The shortest distance between an atom of the substrate and one of the film.", "interface_dipole_eV": "How far joining raises the film's levels against the substrate's, from where a common vacuum level puts them."}, "search": ["the learned potential PET-MAD, with D3's dispersion, relaxed 32 placings of 2 pairs of endings, and has a work of separation of 0.81 J/m² for this one", "HfZrO₄ ends, before relaxing and in one cell of its face, in O, ZrO at 0.8 Å, HfO at 1.6 Å, O₂ at 2.5 Å (the cut goes through a plane of O₂, and leaves it partly filled, with O)", "GaP ends, before relaxing and in one cell of its face, in GaP, GaP at 1.9 Å", "HfZrO₄'s indices are on its ordered cell's axes, and its (001) is the (001) face of its parent baddeleyite"], "other_endings": ["in the same DFT with HfZrO₄ ending in O, HfO at 0.8 Å, ZrO at 1.5 Å, O₂ at 2.5 Å (the cut goes through a plane of O₂, and leaves it partly filled, with O), which ranks 0.08 J/m² behind: valence offset +2.34 eV, conduction offset −0.82 eV, dipole −0.34 eV and work of separation 0.86 J/m², with a bare ionisation energy of 8.36 eV for HfZrO₄ and Ga–O nearest across (its joined cell's furthest atom, of O, moved 1.13 Å)"], "bonding": "shortest distance across 1.89 Å (Ga–O, the film's atom first); contacts within 1.17 times their covalent radii and 0.7 Å of both atoms' shortest: Ga–O 3.8 per nm² at 1.89–1.93 Å, P–Zr 3.8 per nm² at 2.78–3.12 Å, P–Hf 2.5 per nm² at 2.98–3.21 Å", "structure": {"cell_A": [[0.012, 5.194, 0.0], [-15.355, 0.0, 0.0], [0.0, 0.0, 53.76]], "symbols": "O O Zr Hf O O O O Hf Zr O O O O Zr Hf O O O O Hf Zr O O O O Zr Hf O O O O Hf Zr O O O O Zr Hf O O O O Hf Zr O O O O Zr Hf O O O O Hf Zr O O O O Zr Hf O O O O Hf Zr O O O O Zr Hf O O O O Hf Zr O O O O Zr Hf O O O O Hf Zr O O O O Zr Hf O O O O Hf Zr O O O O Zr Hf O O O O Hf Zr O O O O Zr Hf O O O O Hf Zr O O O O Zr Hf O O O O Hf Zr O O Ga P Ga P Ga P Ga P Ga P Ga P Ga P Ga P Ga P Ga P Ga P Ga P Ga P Ga P Ga P Ga P Ga P Ga P Ga P Ga P Ga P Ga P Ga P Ga P Ga P Ga P Ga P Ga P Ga P Ga P Ga P Ga P Ga P Ga P Ga P Ga P Ga P Ga P Ga P Ga P", "substrate_atoms": 144, "positions_from_the_learned_potential_A": [[-7.43, 3.72, 6.97], [-5.13, 1.07, 7.31], [-8.67, 5.01, 7.87], [-6.3, 2.48, 8.15], [-9.88, 3.68, 8.63], [-7.87, 1.36, 9.04], [-7.49, 4.0, 9.54], [-5.55, 1.72, 10.08], [-8.97, 2.86, 10.45], [-6.73, 0.26, 10.83], [-10.17, 4.31, 11.2], [-8.32, 1.36, 11.79], [-7.84, 3.86, 12.1], [-6.02, 0.89, 12.79], [-9.4, 5.0, 13.06], [-7.19, 2.41, 13.49], [-5.46, 3.48, 13.77], [-8.75, 1.3, 14.47], [-8.26, 3.94, 14.69], [-6.43, 1.76, 15.39], [-9.82, 2.83, 15.67], [-7.61, 0.24, 16.1], [-5.87, 4.34, 16.37], [-9.19, 1.37, 17.08], [-8.68, 3.86, 17.3], [-6.88, 0.88, 18.01], [-5.14, 4.99, 18.29], [-8.05, 2.4, 18.71], [-6.32, 3.47, 18.99], [-9.62, 1.28, 19.7], [-9.12, 3.93, 19.91], [-7.29, 1.75, 20.62], [-5.57, 2.82, 20.89], [-8.47, 0.23, 21.32], [-6.73, 4.33, 21.6], [-10.03, 1.34, 22.31], [-9.51, 3.83, 22.54], [-7.75, 0.81, 23.3], [-6.0, 4.97, 23.55], [-8.86, 2.4, 23.93], [-7.04, 3.31, 24.19], [-5.28, 1.23, 24.94], [-9.91, 3.93, 25.16], [-8.12, 1.78, 26.0], [-6.4, 2.82, 26.18], [-9.31, 0.23, 26.51], [-7.61, 4.42, 26.56], [-5.01, 1.64, 27.5], [-2.31, 3.72, 6.97], [-0.01, 1.07, 7.31], [-3.55, 5.01, 7.87], [-1.18, 2.48, 8.15], [-4.76, 3.68, 8.63], [-2.76, 1.36, 9.04], [-2.37, 4.0, 9.54], [-0.43, 1.72, 10.08], [-3.85, 2.86, 10.45], [-1.61, 0.26, 10.83], [-5.05, 4.31, 11.2], [-3.2, 1.36, 11.79], [-2.72, 3.86, 12.1], [-0.9, 0.89, 12.79], [-4.28, 5.0, 13.06], [-2.07, 2.41, 13.49], [-0.34, 3.48, 13.77], [-3.63, 1.3, 14.47], [-3.14, 3.94, 14.69], [-1.31, 1.76, 15.39], [-4.7, 2.83, 15.67], [-2.49, 0.24, 16.1], [-0.75, 4.34, 16.37], [-4.07, 1.37, 17.08], [-3.56, 3.86, 17.3], [-1.76, 0.88, 18.01], [-0.02, 4.99, 18.29], [-2.93, 2.4, 18.71], [-1.21, 3.47, 18.99], [-4.5, 1.28, 19.7], [-4.0, 3.93, 19.91], [-2.18, 1.75, 20.62], [-0.45, 2.82, 20.89], [-3.36, 0.23, 21.32], [-1.62, 4.33, 21.6], [-4.94, 1.35, 22.31], [-4.44, 3.84, 22.56], [-2.74, 0.71, 23.32], [-0.95, 4.93, 23.58], [-3.78, 2.38, 23.9], [-1.84, 3.11, 23.93], [-0.14, 1.23, 24.87], [-4.81, 3.91, 25.28], [-2.99, 1.89, 25.83], [-1.23, 2.76, 25.96], [-3.88, 0.2, 26.42], [-2.05, 4.64, 25.94], [-0.23, 1.59, 27.42], [-12.54, 3.72, 6.97], [-10.25, 1.07, 7.31], [-13.79, 5.01, 7.87], [-11.42, 2.48, 8.15], [-15.0, 3.68, 8.63], [-12.99, 1.36, 9.04], [-12.6, 4.0, 9.54], [-10.67, 1.72, 10.08], [-14.09, 2.86, 10.45], [-11.85, 0.26, 10.83], [-15.29, 4.31, 11.2], [-13.44, 1.36, 11.79], [-12.96, 3.86, 12.1], [-11.14, 0.89, 12.79], [-14.52, 5.0, 13.06], [-12.31, 2.41, 13.49], [-10.58, 3.48, 13.77], [-13.87, 1.3, 14.47], [-13.38, 3.94, 14.69], [-11.55, 1.76, 15.39], [-14.94, 2.83, 15.67], [-12.73, 0.24, 16.1], [-10.99, 4.34, 16.37], [-14.31, 1.37, 17.08], [-13.8, 3.86, 17.3], [-12.0, 0.88, 18.01], [-10.26, 4.99, 18.29], [-13.17, 2.4, 18.71], [-11.44, 3.47, 18.99], [-14.73, 1.28, 19.7], [-14.24, 3.93, 19.91], [-12.41, 1.75, 20.62], [-10.68, 2.82, 20.89], [-13.59, 0.23, 21.32], [-11.85, 4.33, 21.6], [-15.17, 1.33, 22.29], [-14.67, 3.85, 22.53], [-12.88, 0.78, 23.27], [-11.12, 4.97, 23.5], [-14.03, 2.38, 23.84], [-12.18, 3.28, 23.97], [-10.37, 1.26, 24.89], [-14.94, 3.89, 25.2], [-13.27, 1.82, 25.8], [-11.56, 2.82, 25.93], [-14.22, 0.21, 26.44], [-12.35, 4.57, 26.41], [-10.87, 1.73, 27.51], [-9.94, 0.31, 46.18], [-11.86, 1.44, 46.79], [-11.86, 2.53, 44.68], [-9.94, 3.85, 44.57], [-9.93, 5.15, 42.62], [-11.86, 1.28, 42.66], [-11.86, 2.53, 40.69], [-9.94, 3.85, 40.69], [-9.93, 5.13, 38.73], [-11.86, 1.25, 38.73], [-11.86, 2.53, 36.78], [-9.94, 3.85, 36.77], [-9.93, 5.13, 34.82], [-11.86, 1.25, 34.82], [-11.88, 2.57, 32.87], [-9.94, 3.87, 32.87], [-9.95, 0.06, 30.96], [-11.89, 1.3, 30.92], [-11.65, 2.64, 29.03], [-9.85, 4.13, 28.94], [-6.1, 0.31, 46.18], [-8.02, 1.44, 46.79], [-8.02, 2.53, 44.68], [-6.1, 3.85, 44.57], [-6.09, 5.15, 42.62], [-8.02, 1.28, 42.66], [-8.02, 2.53, 40.69], [-6.1, 3.85, 40.69], [-6.09, 5.13, 38.73], [-8.02, 1.25, 38.73], [-8.02, 2.53, 36.78], [-6.1, 3.85, 36.77], [-6.09, 5.13, 34.82], [-8.02, 1.25, 34.82], [-8.01, 2.59, 32.92], [-6.08, 3.85, 32.88], [-6.06, 5.17, 30.94], [-7.99, 1.3, 30.99], [-7.95, 2.98, 29.41], [-6.01, 4.04, 28.9], [-2.26, 0.31, 46.18], [-4.18, 1.44, 46.79], [-4.18, 2.53, 44.68], [-2.26, 3.85, 44.57], [-2.25, 5.15, 42.62], [-4.18, 1.28, 42.66], [-4.18, 2.53, 40.69], [-2.26, 3.85, 40.69], [-2.25, 5.13, 38.73], [-4.19, 1.25, 38.73], [-4.18, 2.53, 36.78], [-2.26, 3.85, 36.77], [-2.25, 5.13, 34.82], [-4.19, 1.25, 34.82], [-4.15, 2.53, 32.86], [-2.24, 3.84, 32.85], [-2.27, 5.0, 30.79], [-4.15, 1.2, 30.95], [-4.32, 2.51, 29.06], [-2.4, 3.84, 28.75], [-13.78, 0.31, 46.18], [-0.34, 1.44, 46.79], [-0.34, 2.53, 44.68], [-13.77, 3.85, 44.57], [-13.77, 5.15, 42.62], [-0.34, 1.28, 42.66], [-0.34, 2.53, 40.69], [-13.78, 3.85, 40.69], [-13.77, 5.13, 38.73], [-0.35, 1.25, 38.73], [-0.34, 2.53, 36.78], [-13.78, 3.85, 36.77], [-13.77, 5.13, 34.82], [-0.35, 1.25, 34.82], [-0.35, 2.5, 32.84], [-13.79, 3.87, 32.84], [-13.78, 5.11, 30.82], [-0.38, 1.19, 30.89], [-0.32, 2.59, 29.03], [-13.75, 3.91, 28.83]], "relaxed_positions_A": [[-7.43, 3.72, 6.97], [-5.13, 1.07, 7.31], [-8.67, 5.01, 7.87], [-6.3, 2.48, 8.15], [-9.88, 3.68, 8.63], [-7.87, 1.36, 9.04], [-7.49, 4.0, 9.54], [-5.55, 1.72, 10.08], [-8.97, 2.86, 10.45], [-6.73, 0.26, 10.83], [-10.17, 4.31, 11.2], [-8.32, 1.36, 11.79], [-7.84, 3.86, 12.1], [-6.02, 0.89, 12.79], [-9.4, 5.0, 13.06], [-7.19, 2.41, 13.49], [-5.46, 3.48, 13.77], [-8.75, 1.3, 14.47], [-8.26, 3.94, 14.69], [-6.43, 1.76, 15.39], [-9.82, 2.83, 15.67], [-7.61, 0.24, 16.1], [-5.87, 4.34, 16.37], [-9.19, 1.37, 17.08], [-8.68, 3.86, 17.3], [-6.88, 0.88, 18.01], [-5.14, 4.99, 18.29], [-8.05, 2.4, 18.71], [-6.32, 3.47, 18.99], [-9.62, 1.28, 19.7], [-9.12, 3.93, 19.91], [-7.29, 1.75, 20.62], [-5.57, 2.82, 20.89], [-8.47, 0.23, 21.32], [-6.73, 4.33, 21.6], [-10.03, 1.34, 22.3], [-9.51, 3.83, 22.53], [-7.75, 0.8, 23.3], [-5.99, 4.97, 23.55], [-8.85, 2.4, 23.93], [-7.02, 3.3, 24.18], [-5.27, 1.22, 24.93], [-9.9, 3.92, 25.14], [-8.11, 1.78, 26.0], [-6.38, 2.8, 26.18], [-9.29, 0.22, 26.5], [-7.6, 4.4, 26.53], [-5.0, 1.64, 27.48], [-2.31, 3.72, 6.97], [-0.01, 1.07, 7.31], [-3.55, 5.01, 7.87], [-1.18, 2.48, 8.15], [-4.76, 3.68, 8.63], [-2.76, 1.36, 9.04], [-2.37, 4.0, 9.54], [-0.43, 1.72, 10.08], [-3.85, 2.86, 10.45], [-1.61, 0.26, 10.83], [-5.05, 4.31, 11.2], [-3.2, 1.36, 11.79], [-2.72, 3.86, 12.1], [-0.9, 0.89, 12.79], [-4.28, 5.0, 13.06], [-2.07, 2.41, 13.49], [-0.34, 3.48, 13.77], [-3.63, 1.3, 14.47], [-3.14, 3.94, 14.69], [-1.31, 1.76, 15.39], [-4.7, 2.83, 15.67], [-2.49, 0.24, 16.1], [-0.75, 4.34, 16.37], [-4.07, 1.37, 17.08], [-3.56, 3.86, 17.3], [-1.76, 0.88, 18.01], [-0.02, 4.99, 18.29], [-2.93, 2.4, 18.71], [-1.21, 3.47, 18.99], [-4.5, 1.28, 19.7], [-4.0, 3.93, 19.91], [-2.18, 1.75, 20.62], [-0.45, 2.82, 20.89], [-3.36, 0.23, 21.32], [-1.62, 4.33, 21.6], [-4.94, 1.36, 22.3], [-4.43, 3.84, 22.55], [-2.74, 0.71, 23.31], [-0.96, 4.92, 23.58], [-3.77, 2.38, 23.9], [-1.84, 3.11, 23.91], [-0.14, 1.23, 24.85], [-4.78, 3.9, 25.27], [-2.98, 1.88, 25.83], [-1.22, 2.74, 25.96], [-3.86, 0.18, 26.42], [-2.03, 4.64, 25.9], [-0.21, 1.58, 27.41], [-12.54, 3.72, 6.97], [-10.25, 1.07, 7.31], [-13.79, 5.01, 7.87], [-11.42, 2.48, 8.15], [-15.0, 3.68, 8.63], [-12.99, 1.36, 9.04], [-12.6, 4.0, 9.54], [-10.67, 1.72, 10.08], [-14.09, 2.86, 10.45], [-11.85, 0.26, 10.83], [-15.29, 4.31, 11.2], [-13.44, 1.36, 11.79], [-12.96, 3.86, 12.1], [-11.14, 0.89, 12.79], [-14.52, 5.0, 13.06], [-12.31, 2.41, 13.49], [-10.58, 3.48, 13.77], [-13.87, 1.3, 14.47], [-13.38, 3.94, 14.69], [-11.55, 1.76, 15.39], [-14.94, 2.83, 15.67], [-12.73, 0.24, 16.1], [-10.99, 4.34, 16.37], [-14.31, 1.37, 17.08], [-13.8, 3.86, 17.3], [-12.0, 0.88, 18.01], [-10.26, 4.99, 18.29], [-13.17, 2.4, 18.71], [-11.44, 3.47, 18.99], [-14.73, 1.28, 19.7], [-14.24, 3.93, 19.91], [-12.41, 1.75, 20.62], [-10.68, 2.82, 20.89], [-13.59, 0.23, 21.32], [-11.85, 4.33, 21.6], [-15.17, 1.34, 22.28], [-14.67, 3.86, 22.51], [-12.9, 0.76, 23.28], [-11.12, 4.96, 23.51], [-14.02, 2.38, 23.83], [-12.15, 3.24, 23.94], [-10.37, 1.26, 24.88], [-14.93, 3.89, 25.17], [-13.28, 1.86, 25.8], [-11.55, 2.8, 25.92], [-14.19, 0.21, 26.41], [-12.32, 4.6, 26.3], [-10.87, 1.72, 27.49], [-9.92, 0.33, 46.18], [-11.84, 1.45, 46.79], [-11.84, 2.55, 44.68], [-9.92, 3.87, 44.57], [-9.92, 5.17, 42.62], [-11.84, 1.29, 42.67], [-11.84, 2.55, 40.69], [-9.92, 3.87, 40.69], [-9.92, 5.15, 38.74], [-11.85, 1.27, 38.74], [-11.84, 2.55, 36.78], [-9.92, 3.87, 36.78], [-9.92, 5.15, 34.82], [-11.85, 1.27, 34.82], [-11.87, 2.58, 32.88], [-9.93, 3.89, 32.86], [-9.93, 0.07, 30.96], [-11.87, 1.32, 30.9], [-11.63, 2.65, 29.0], [-9.83, 4.15, 28.92], [-6.08, 0.33, 46.18], [-8.0, 1.45, 46.79], [-8.0, 2.55, 44.68], [-6.08, 3.87, 44.57], [-6.08, 5.17, 42.62], [-8.01, 1.29, 42.67], [-8.0, 2.55, 40.69], [-6.08, 3.87, 40.69], [-6.08, 5.15, 38.74], [-8.01, 1.27, 38.74], [-8.0, 2.55, 36.78], [-6.08, 3.87, 36.78], [-6.08, 5.15, 34.82], [-8.01, 1.27, 34.82], [-8.0, 2.6, 32.93], [-6.06, 3.87, 32.87], [-6.06, 5.17, 30.93], [-7.98, 1.32, 30.98], [-7.94, 2.98, 29.38], [-5.99, 4.05, 28.86], [-2.25, 0.33, 46.18], [-4.16, 1.45, 46.79], [-4.16, 2.55, 44.68], [-2.24, 3.87, 44.57], [-2.24, 5.17, 42.62], [-4.17, 1.29, 42.67], [-4.16, 2.55, 40.69], [-2.24, 3.87, 40.69], [-2.24, 5.15, 38.74], [-4.17, 1.27, 38.74], [-4.16, 2.55, 36.78], [-2.24, 3.87, 36.78], [-2.24, 5.15, 34.82], [-4.17, 1.27, 34.82], [-4.14, 2.54, 32.86], [-2.23, 3.85, 32.84], [-2.26, 5.01, 30.79], [-4.14, 1.2, 30.94], [-4.31, 2.51, 29.04], [-2.4, 3.86, 28.73], [-13.76, 0.33, 46.18], [-0.33, 1.45, 46.79], [-0.33, 2.55, 44.68], [-13.76, 3.87, 44.57], [-13.75, 5.17, 42.62], [-0.33, 1.29, 42.67], [-0.32, 2.55, 40.69], [-13.76, 3.87, 40.69], [-13.75, 5.15, 38.74], [-0.33, 1.27, 38.74], [-0.32, 2.55, 36.78], [-13.76, 3.87, 36.78], [-13.75, 5.15, 34.82], [-0.33, 1.27, 34.82], [-0.33, 2.51, 32.84], [-13.78, 3.89, 32.83], [-13.76, 5.12, 30.81], [-0.37, 1.21, 30.87], [-0.31, 2.6, 29.0], [-13.73, 3.92, 28.8]], "largest_force_eV_per_A": 0.063}, "notes_on_the_results": {"warnings": ["HfZrO₄'s bare levels, and so the dipole, are those of its partly filled plane, and may be far from a real surface's. So may the line-up, where the crystals hardly bond."]}, "run_times": ["structure search with the learned potential PET-MAD and D3 (224 atoms): 595 s on 16 vCPUs (AMD EPYC).", "r²SCAN+rVV10 potentials and edges of a bulk crystal in our DFT code, 2 runs (2 to 12 atoms): 3 to 6 s each on 16 vCPUs (AMD EPYC).", "HSE06 band edges of a bulk crystal in our DFT code, 2 runs (2 to 12 atoms): 8 to 9 s each on 16 vCPUs (AMD EPYC, Intel Xeon).", "r²SCAN+rVV10 relaxation of a slab in our DFT code, 5 runs (80 to 224 atoms): 87 to 1,345 s each on 16 vCPUs (AMD EPYC).", "r²SCAN+rVV10 single point of a slab in our DFT code, 5 runs (80 to 224 atoms): 40 to 294 s each on 16 vCPUs (AMD EPYC)."]}